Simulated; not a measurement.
{"material": "Pm-3n Cr₃Si(100) on I4₁/amd ZrSiO₄(110)", "family": "metals on semiconductors and insulators", "design": {"substrate": "ZrSiO4", "film": "Cr3Si", "fit": 1}, "method": "One abrupt interface between two stoichiometric slabs in vacuum, at 0 K, with the film strained to the substrate. Indices are on the axes of each space group's standard setting. Each crystal was relaxed beforehand in r²SCAN+rVV10 in VASP. The learned potential PET-MAD ranked its faces and endings, and with D3 chose the arrangement, and but for magnetic metals and some other magnets set the film's thinning and inner displacements and each slab's far face, which DFT holds as they are. r²SCAN+rVV10 in our DFT code (PAW, 480 eV, dipole correction) relaxed up to 6 Å on each side of the interface, and the same atoms of each slab alone, for up to three pairs of endings. The values are those of the pair with the highest work of separation less the cost of its two cuts, which is the potential's less what the bare slabs gain in DFT. Band edges are those of the unstrained bulk crystals in HSE06, plus any spin–orbit shift from r²SCAN in VASP, lined up by the atoms' potentials in each slab's middle, and followed to the interface along any field there.", "check_against_measurements": {"summary": "The barriers were compared with published measurements on 249 pairs, whatever face was measured and with a pair's two barriers related by its measured gap, and were 0.45 eV off for electrons and 0.53 for holes (root mean square), with the largest misses on wide gaps. Their differences between two substrates under one metal beat predicting none, though for electrons only narrowly without the gaps of over 5 eV, but those between two metals on one substrate didn't: they were 0.44 eV off against 0.38, though 70% of those measured at 0.2 eV or more had the right sign. The works were compared with those of 62 pairs, mostly from liquid drops on ceramics or glass and then raised by 28% (the median by which the solid metals' calculated surface energies exceed their liquids' measured surface tensions), and were 0.76 J/m² too high on average, most of all on nitrides, SiC and diamond, and their differences were worse than predicting none (1.04 against 0.54 J/m²). The dipole is unchecked. Where two metals' barriers were calculated to differ by 0.65 eV or more, the measured difference was typically a third of that, so a ranking of metals is the calculation's, and may not hold in real contacts. The 25 electron barriers that were calculated at 0.6 eV or less, with 1.5 eV or more for holes, were 0.5 eV too low on average. About a fifth of the library was added after this comparison: most of its magnets, ordered alloys and semimetals, every crystal of over 24 atoms, and those with Pr, Nd or a noble gas. Eleven electron barriers with those metals, seven of them Cr's, were then 0.77 eV off, or 0.43 without Cr on BN, which was 2.2 eV too low. Three more were stopped unfinished.", "properties": {"electron barrier": {"bar": "missed, with an error in a change of substrate of 0.63 eV, against a bar of 0.40 and 1.31 for predicting no change", "least_change_taken_as_resolved": "0.65 eV"}, "hole barrier": {"bar": "missed, with an error in a change of substrate of 0.80 eV, against a bar of 0.40 and 1.71 for predicting no change", "least_change_taken_as_resolved": "0.8 eV"}}, "failed": {"a barrier's change between two metals on one substrate": "an error of 0.44 eV, against a bar of 0.40 and 0.38 for predicting no change", "work of separation": "an error in a change of 1.04 J/m², against a bar of 0.45 and 0.54 for predicting no change"}}, "known_limit": "Against measurements of liquid metals on crystals with a gap, this method's works of separation did worse than predicting no change. They are those of ideal, clean faces, and can be many times the measured ones, above all on diamond, SiC and nitrides.", "warnings": ["Nothing tests how far the two crystals would react in time, or whether this interface could be grown. Other faces, endings or oxygen contents can give very different values."], "substrate": {"formula": "ZrSiO4", "space_group": "I4_1/amd", "lattice_lengths_A": [6.605, 6.605, 5.99], "face": "(110)", "cells_in_the_ending": 1, "outer_planes_before_relaxing": "O₂, ZrSi at 0.9 Å, O₂ at 1.7 Å, O₂ at 2.3 Å", "on_the_relaxed_bare_face": "each element's outermost atom lies at a depth of 0.0 Å for O, 0.8 Å for Si and 1.0 Å for Zr", "hse06_gap_eV": 6.49, "r2scan_rvv10_gap_without_spin_orbit_coupling_eV": 5.27, "spin_orbit_coupling_included": true, "bare_ionisation_energy_eV": 9.27, "bare_electron_affinity_eV": 2.78}, "film": {"formula": "Cr3Si", "space_group": "Pm-3n", "lattice_lengths_A": [4.466, 4.466, 4.466], "face": "(100)", "cells_in_the_ending": 1, "outer_planes_before_relaxing": "Cr, Cr₂Si at 1.1 Å, Cr at 2.2 Å", "on_the_relaxed_bare_face": "each element's outermost atom lies at a depth of 0.0 Å for Cr and 0.8 Å for Si", "note": "The lattice lengths are the unstrained crystal's, and the bare levels the strained film's.", "bare_work_function_eV": 4.11}, "fit": "4 cells of Cr₃Si(100) on 3 of ZrSiO₄(110), with [001] along [1-10], in 83.9 Å² and 240 atoms; the film is strained by +4.6% and +0.6% in the plane and −1.1% along its normal", "values": {"electron_barrier_eV": 1.7, "hole_barrier_eV": 4.79, "work_of_separation_J_per_m2": 1.48, "shortest_distance_across_A": 1.93, "interface_dipole_eV": -0.36}, "standard_errors": {}, "definitions": {"electron_barrier_eV": "The substrate's conduction edge less the Fermi level.", "hole_barrier_eV": "The Fermi level less the substrate's valence edge.", "work_of_separation_J_per_m2": "The energy to part the interface into two relaxed slabs, with the film still strained.", "shortest_distance_across_A": "The shortest distance between an atom of the substrate and one of the film.", "interface_dipole_eV": "How far joining raises the film's levels against the substrate's, from where a common vacuum level puts them."}, "search": ["the learned potential PET-MAD, with D3's dispersion, relaxed 32 placings of 2 pairs of endings, and has a work of separation of 1.68 J/m² for this one", "ZrSiO₄ ends, before relaxing and in one cell of its face, in O₂, ZrSi at 0.9 Å, O₂ at 1.7 Å, O₂ at 2.3 Å", "Cr₃Si ends, before relaxing and in one cell of its face, in Cr, Cr₂Si at 1.1 Å, Cr at 2.2 Å"], "other_endings": ["in the same DFT with Cr₃Si ending in Cr₂Si, Cr at 1.1 Å, Cr₂Si at 2.2 Å, which ranks 0.31 J/m² behind: electron barrier 1.74 eV, hole barrier 4.75 eV, dipole +0.09 eV and work of separation 1.26 J/m², with a bare work function of 4.61 eV for Cr₃Si and Si–O nearest across (its joined cell's furthest atom, of O, moved 0.77 Å)"], "bonding": "shortest distance across 1.93 Å (Cr–O, the film's atom first); contacts within 1.17 times their covalent radii and 0.7 Å of both atoms' shortest: Cr–O 13.1 per nm² at 1.93–2.15 Å, Cr–Zr 3.6 per nm² at 2.93–3.13 Å", "structure": {"cell_A": [[-7.864, 5.042, 0.0], [-0.918, -10.084, 0.0], [0.0, 0.0, 44.8]], "symbols": "O O Zr Si O O O O Zr Si O O O O Zr Si O O O O Zr Si O O O O Zr Si O O O O Zr Si O O O O Zr Si O O O O Zr Si O O O O Zr Si O O O O Zr Si O O O O Zr Si O O O O Zr Si O O O O Zr Si O O O O Zr Si O O O O Zr Si O O O O Zr Si O O O O Zr Si O O O O Zr Si O O O O Zr Si O O O O Zr Si O O O O Zr Si O O O O Zr Si O O O O Zr Si O O O O Zr Si O O Cr Cr Si Cr Cr Cr Si Cr Cr Cr Si Cr Cr Cr Si Cr Cr Cr Si Cr Cr Cr Si Cr Cr Cr Si Cr Cr Cr Si Cr Cr Cr Si Cr Cr Cr Si Cr Cr Cr Si Cr Cr Cr Si Cr Cr Cr Si Cr Cr Cr Si Cr Cr Cr Si Cr Cr Cr Si Cr Cr Cr Si Cr Cr Cr Si Cr Cr Cr Si Cr Cr Cr Si Cr Cr Cr Si Cr Cr Cr Si Cr Cr Cr Si Cr Cr Cr Si Cr", "substrate_atoms": 144, "positions_from_the_learned_potential_A": [[-6.9, 1.09, 6.8], [-4.18, -1.1, 6.79], [-2.78, -0.0, 7.83], [-4.39, -2.52, 7.59], [-8.06, 2.24, 8.53], [-3.05, -2.23, 8.55], [-1.91, -4.62, 9.23], [-1.33, -0.41, 9.24], [-1.62, -2.52, 10.06], [-5.55, 0.0, 10.09], [-3.37, -3.68, 10.95], [-7.72, 3.68, 10.95], [-2.63, -1.37, 11.55], [-0.6, -3.68, 11.54], [-4.39, -2.52, 12.41], [-2.77, -0.0, 12.41], [-4.08, -0.44, 13.27], [-7.02, 0.44, 13.27], [-0.31, -2.08, 13.89], [-2.92, -2.96, 13.89], [-5.55, -0.0, 14.75], [-1.62, -2.52, 14.75], [-1.76, -1.15, 15.61], [-1.47, -3.89, 15.61], [-6.56, 1.15, 16.22], [-4.54, -1.15, 16.22], [-0.46, -5.04, 17.08], [-4.39, -2.52, 17.08], [-8.01, 2.08, 17.94], [-3.09, -2.08, 17.94], [-1.93, -4.6, 18.56], [-1.3, -0.44, 18.56], [-1.62, -2.52, 19.42], [-5.55, -0.0, 19.42], [-3.38, -3.68, 20.29], [-7.73, 3.69, 20.32], [-2.66, -1.35, 20.9], [-0.6, -3.67, 20.99], [-4.39, -2.52, 21.71], [-2.79, 0.02, 21.76], [-4.08, -0.4, 22.65], [-6.99, 0.42, 22.7], [-0.21, -2.18, 23.47], [-2.85, -3.03, 23.08], [-3.18, -5.02, 24.02], [-1.72, -2.43, 24.06], [-2.02, -0.9, 24.47], [-1.78, -3.61, 25.17], [-2.27, -8.99, 6.8], [-6.5, 3.94, 6.79], [-6.01, -5.04, 7.83], [-6.71, 2.52, 7.59], [-3.43, -7.85, 8.53], [-5.36, 2.82, 8.55], [-4.23, 0.42, 9.23], [-4.56, -5.46, 9.24], [-4.85, -7.56, 10.06], [-0.0, 0.0, 10.09], [-5.68, 1.36, 10.95], [-3.09, -6.41, 10.95], [-5.87, -6.41, 11.55], [-2.91, 1.36, 11.54], [-6.71, 2.52, 12.41], [-6.01, -5.04, 12.41], [-7.31, -5.48, 13.27], [-1.47, 0.44, 13.27], [-3.55, -7.12, 13.89], [-5.24, 2.08, 13.89], [-7.86, 5.04, 14.75], [-3.93, 2.52, 14.75], [-5.0, -6.2, 15.61], [-3.79, 1.15, 15.61], [-1.93, -8.93, 16.22], [-6.85, 3.89, 16.22], [-2.77, -0.0, 17.08], [-6.71, 2.52, 17.08], [-3.38, -8.0, 17.94], [-5.4, 2.96, 17.94], [-4.24, 0.44, 18.56], [-4.54, -5.48, 18.56], [-3.93, 2.52, 19.42], [-7.86, 5.04, 19.42], [-5.7, 1.35, 20.32], [-3.08, -6.38, 20.32], [-5.87, -6.43, 20.95], [-2.94, 1.39, 20.9], [-6.7, 2.51, 21.78], [-6.03, -5.05, 21.78], [-7.34, -5.51, 22.64], [-1.42, 0.46, 22.51], [-3.53, -7.14, 23.22], [-5.33, 2.17, 23.43], [-5.53, -0.02, 24.18], [-4.83, -7.5, 24.13], [-4.81, -6.05, 24.92], [-3.78, 1.16, 24.92], [-4.59, -3.95, 6.8], [-1.87, -6.15, 6.79], [-0.46, -5.04, 7.83], [-2.08, -7.56, 7.59], [-5.74, -2.81, 8.53], [-0.73, -7.27, 8.55], [-7.46, -4.62, 9.23], [-6.88, -0.41, 9.24], [-7.17, -2.52, 10.06], [-3.23, -5.04, 10.09], [-1.05, -8.72, 10.95], [-5.41, -1.36, 10.95], [-8.18, -1.37, 11.55], [-6.15, -3.68, 11.54], [-2.08, -7.56, 12.41], [-8.32, -0.0, 12.41], [-1.76, -5.48, 13.27], [-4.7, -4.6, 13.27], [-5.86, -2.08, 13.89], [-8.47, -2.96, 13.89], [-3.23, -5.04, 14.75], [-7.16, -2.52, 14.75], [-7.31, -1.15, 15.61], [-7.02, -3.89, 15.61], [-4.24, -3.89, 16.22], [-2.22, -6.2, 16.22], [-6.01, -5.04, 17.08], [-2.08, -7.56, 17.08], [-5.7, -2.96, 17.94], [-0.77, -7.12, 17.94], [-7.48, -4.6, 18.56], [-6.85, -0.44, 18.56], [-7.16, -2.52, 19.42], [-3.23, -5.04, 19.42], [-1.06, -8.71, 20.27], [-5.41, -1.36, 20.3], [-8.15, -1.37, 20.93], [-6.18, -3.68, 20.94], [-2.06, -7.58, 21.72], [-8.27, -0.01, 21.8], [-1.65, -5.53, 22.73], [-4.74, -4.61, 22.65], [-5.79, -2.11, 23.31], [-8.47, -3.03, 23.27], [-0.05, -0.02, 24.1], [-7.11, -2.66, 24.06], [-7.36, -1.39, 25.02], [-6.97, -4.05, 24.91], [-6.9, -0.45, 37.79], [-1.2, -4.1, 37.8], [-4.81, 0.88, 38.01], [-6.77, 2.14, 37.04], [-5.4, -0.05, 35.77], [-6.63, -1.97, 35.77], [-7.98, 0.25, 35.75], [-6.77, 2.14, 34.73], [-6.99, -0.39, 33.58], [-1.11, -4.16, 33.58], [-4.8, 0.88, 33.57], [-6.77, 2.14, 32.49], [-5.42, -0.08, 31.38], [-6.62, -1.95, 31.38], [-7.98, 0.25, 31.38], [-6.77, 2.14, 30.35], [-6.99, -0.4, 29.24], [-1.12, -4.15, 29.21], [-4.79, 0.9, 29.2], [-6.78, 2.13, 28.03], [-5.45, -0.16, 27.15], [-6.57, -1.81, 26.93], [-7.96, 0.3, 27.09], [-6.96, 2.26, 26.03], [-2.97, -2.97, 37.79], [-5.13, -1.58, 37.8], [-0.87, -1.64, 38.01], [-2.84, -0.38, 37.04], [-1.47, -2.58, 35.77], [-2.7, -4.49, 35.77], [-4.05, -2.27, 35.75], [-2.84, -0.38, 34.73], [-3.06, -2.91, 33.58], [-5.04, -1.64, 33.58], [-0.87, -1.64, 33.57], [-2.84, -0.38, 32.49], [-1.49, -2.6, 31.38], [-2.68, -4.47, 31.38], [-4.05, -2.28, 31.38], [-2.84, -0.38, 30.35], [-3.07, -2.91, 29.17], [-5.02, -1.65, 29.2], [-0.87, -1.64, 29.21], [-2.82, -0.4, 28.07], [-1.5, -2.6, 27.03], [-2.67, -4.48, 26.88], [-4.08, -2.3, 26.89], [-2.95, -0.27, 26.01], [-1.46, -9.27, 37.79], [-3.63, -7.88, 37.8], [-7.23, -2.9, 38.01], [-1.33, -6.68, 37.04], [-7.83, -3.84, 35.77], [-0.28, -0.71, 35.77], [-2.55, -8.58, 35.75], [-1.33, -6.69, 34.73], [-1.55, -9.21, 33.58], [-3.54, -7.94, 33.58], [-7.23, -2.9, 33.57], [-1.33, -6.69, 32.49], [-7.84, -3.86, 31.38], [-0.26, -0.69, 31.38], [-2.54, -8.58, 31.38], [-1.33, -6.69, 30.33], [-1.56, -9.19, 29.19], [-3.52, -7.95, 29.15], [-7.23, -2.91, 29.12], [-1.35, -6.67, 28.0], [-7.84, -3.98, 26.87], [-0.21, -0.64, 27.08], [-2.48, -8.54, 26.92], [-1.25, -6.61, 26.0], [-5.39, -6.75, 37.79], [-7.56, -5.36, 37.8], [-3.3, -5.42, 38.01], [-5.26, -4.16, 37.04], [-3.9, -6.36, 35.77], [-4.21, 1.81, 35.77], [-6.48, -6.05, 35.75], [-5.26, -4.17, 34.73], [-5.48, -6.69, 33.58], [-7.47, -5.42, 33.58], [-3.3, -5.43, 33.57], [-5.26, -4.17, 32.49], [-3.91, -6.38, 31.38], [-4.19, 1.83, 31.38], [-6.48, -6.06, 31.38], [-5.26, -4.17, 30.33], [-5.47, -6.69, 29.2], [-7.46, -5.41, 29.19], [-3.29, -5.44, 29.13], [-5.25, -4.18, 28.02], [-3.92, -6.34, 26.84], [-4.17, 1.7, 26.9], [-6.48, -6.16, 27.06], [-5.3, -4.34, 25.98]], "relaxed_positions_A": [[-6.9, 1.09, 6.8], [-4.18, -1.1, 6.79], [-2.78, -0.0, 7.83], [-4.39, -2.52, 7.59], [-8.06, 2.24, 8.53], [-3.05, -2.23, 8.55], [-1.91, -4.62, 9.23], [-1.33, -0.41, 9.24], [-1.62, -2.52, 10.06], [-5.55, 0.0, 10.09], [-3.37, -3.68, 10.95], [-7.72, 3.68, 10.95], [-2.63, -1.37, 11.55], [-0.6, -3.68, 11.54], [-4.39, -2.52, 12.41], [-2.77, 0.0, 12.41], [-4.08, -0.44, 13.27], [-7.02, 0.44, 13.27], [-0.31, -2.08, 13.89], [-2.92, -2.96, 13.89], [-5.55, 0.0, 14.75], [-1.62, -2.52, 14.75], [-1.76, -1.15, 15.61], [-1.47, -3.89, 15.61], [-6.56, 1.15, 16.22], [-4.54, -1.15, 16.22], [-0.46, -5.04, 17.08], [-4.39, -2.52, 17.08], [-8.01, 2.08, 17.94], [-3.09, -2.08, 17.94], [-1.93, -4.6, 18.56], [-1.3, -0.44, 18.56], [-1.62, -2.52, 19.42], [-5.55, 0.0, 19.42], [-3.39, -3.67, 20.26], [-7.73, 3.68, 20.29], [-2.65, -1.35, 20.88], [-0.6, -3.68, 20.94], [-4.4, -2.51, 21.73], [-2.79, 0.02, 21.75], [-4.08, -0.41, 22.63], [-6.98, 0.43, 22.67], [-0.24, -2.17, 23.38], [-2.85, -3.04, 23.04], [-3.18, -5.01, 24.04], [-1.72, -2.43, 24.03], [-2.02, -0.91, 24.44], [-1.81, -3.57, 25.18], [-2.27, -8.99, 6.8], [-6.5, 3.94, 6.79], [-6.01, -5.04, 7.83], [-6.71, 2.52, 7.59], [-3.43, -7.85, 8.53], [-5.36, 2.82, 8.55], [-4.23, 0.42, 9.23], [-4.56, -5.46, 9.24], [-4.85, -7.56, 10.06], [-0.0, 0.0, 10.09], [-5.68, 1.36, 10.95], [-3.09, -6.41, 10.95], [-5.87, -6.41, 11.55], [-2.91, 1.36, 11.54], [-6.71, 2.52, 12.41], [-6.01, -5.04, 12.41], [-7.31, -5.48, 13.27], [-1.47, 0.44, 13.27], [-3.55, -7.12, 13.89], [-5.24, 2.08, 13.89], [-7.86, 5.04, 14.75], [-3.93, 2.52, 14.75], [-5.0, -6.2, 15.61], [-3.79, 1.15, 15.61], [-1.93, -8.93, 16.22], [-6.85, 3.89, 16.22], [-2.77, 0.0, 17.08], [-6.71, 2.52, 17.08], [-3.38, -8.0, 17.94], [-5.4, 2.96, 17.94], [-4.24, 0.44, 18.56], [-4.54, -5.48, 18.56], [-3.93, 2.52, 19.42], [-7.86, 5.04, 19.42], [-5.7, 1.36, 20.29], [-3.08, -6.4, 20.29], [-5.87, -6.42, 20.9], [-2.95, 1.38, 20.88], [-6.7, 2.51, 21.78], [-6.03, -5.05, 21.76], [-7.34, -5.52, 22.62], [-1.42, 0.48, 22.5], [-3.53, -7.14, 23.2], [-5.29, 2.17, 23.35], [-5.53, 0.0, 24.21], [-4.83, -7.49, 24.11], [-4.8, -6.06, 24.94], [-3.78, 1.19, 24.94], [-4.59, -3.95, 6.8], [-1.87, -6.15, 6.79], [-0.46, -5.04, 7.83], [-2.08, -7.56, 7.59], [-5.74, -2.81, 8.53], [-0.73, -7.27, 8.55], [-7.46, -4.62, 9.23], [-6.88, -0.41, 9.24], [-7.17, -2.52, 10.06], [-3.23, -5.04, 10.09], [-1.05, -8.72, 10.95], [-5.41, -1.36, 10.95], [-8.18, -1.37, 11.55], [-6.15, -3.68, 11.54], [-2.08, -7.56, 12.41], [-8.32, 0.0, 12.41], [-1.76, -5.48, 13.27], [-4.7, -4.6, 13.27], [-5.86, -2.08, 13.89], [-8.47, -2.96, 13.89], [-3.23, -5.04, 14.75], [-7.16, -2.52, 14.75], [-7.31, -1.15, 15.61], [-7.02, -3.89, 15.61], [-4.24, -3.89, 16.22], [-2.22, -6.2, 16.22], [-6.01, -5.04, 17.08], [-2.08, -7.56, 17.08], [-5.7, -2.96, 17.94], [-0.77, -7.12, 17.94], [-7.48, -4.6, 18.56], [-6.85, -0.44, 18.56], [-7.16, -2.52, 19.42], [-3.23, -5.04, 19.42], [-1.07, -8.7, 20.24], [-5.4, -1.37, 20.27], [-8.15, -1.36, 20.9], [-6.18, -3.68, 20.91], [-2.06, -7.57, 21.74], [-8.27, -0.01, 21.79], [-1.65, -5.54, 22.71], [-4.73, -4.61, 22.62], [-5.8, -2.12, 23.28], [-8.44, -3.04, 23.21], [-0.05, -0.04, 24.08], [-7.12, -2.66, 24.05], [-7.39, -1.4, 25.02], [-6.99, -4.05, 24.91], [-6.89, -0.44, 37.82], [-1.19, -4.09, 37.83], [-4.8, 0.89, 38.04], [-6.76, 2.15, 37.07], [-5.39, -0.04, 35.8], [-6.62, -1.96, 35.8], [-7.98, 0.26, 35.78], [-6.76, 2.15, 34.76], [-6.98, -0.38, 33.61], [-1.1, -4.15, 33.61], [-4.8, 0.89, 33.6], [-6.76, 2.15, 32.53], [-5.41, -0.07, 31.41], [-6.61, -1.94, 31.41], [-7.97, 0.26, 31.41], [-6.76, 2.15, 30.38], [-6.98, -0.39, 29.24], [-1.11, -4.14, 29.22], [-4.78, 0.9, 29.23], [-6.76, 2.13, 28.07], [-5.46, -0.13, 27.14], [-6.59, -1.83, 26.97], [-7.99, 0.29, 27.1], [-6.78, 2.15, 26.11], [-2.96, -2.96, 37.82], [-5.12, -1.57, 37.83], [-0.87, -1.63, 38.04], [-2.83, -0.37, 37.07], [-1.46, -2.56, 35.8], [-2.69, -4.48, 35.8], [-4.04, -2.26, 35.78], [-2.83, -0.37, 34.76], [-3.05, -2.9, 33.61], [-5.03, -1.63, 33.61], [-0.86, -1.63, 33.6], [-2.83, -0.37, 32.53], [-1.48, -2.59, 31.41], [-2.68, -4.46, 31.41], [-4.04, -2.26, 31.41], [-2.82, -0.37, 30.34], [-3.07, -2.89, 29.17], [-5.0, -1.66, 29.22], [-0.86, -1.64, 29.24], [-2.83, -0.39, 28.09], [-1.47, -2.55, 27.04], [-2.67, -4.44, 26.94], [-4.09, -2.27, 26.86], [-2.93, -0.26, 26.02], [-1.45, -9.26, 37.82], [-3.62, -7.87, 37.83], [-7.22, -2.89, 38.04], [-1.32, -6.67, 37.07], [-7.82, -3.82, 35.8], [-0.27, -0.7, 35.8], [-2.54, -8.56, 35.78], [-1.32, -6.68, 34.76], [-1.54, -9.2, 33.61], [-3.53, -7.93, 33.61], [-7.22, -2.89, 33.6], [-1.32, -6.68, 32.53], [-7.83, -3.85, 31.41], [-0.25, -0.68, 31.41], [-2.53, -8.57, 31.41], [-1.32, -6.67, 30.35], [-1.56, -9.18, 29.2], [-3.52, -7.93, 29.16], [-7.22, -2.9, 29.15], [-1.32, -6.67, 28.02], [-7.81, -3.98, 26.89], [-0.22, -0.64, 27.1], [-2.5, -8.52, 26.92], [-1.29, -6.61, 26.02], [-5.38, -6.74, 37.82], [-7.55, -5.35, 37.83], [-3.29, -5.41, 38.04], [-5.25, -4.15, 37.07], [-3.89, -6.35, 35.8], [-4.2, 1.82, 35.8], [-6.47, -6.04, 35.78], [-5.26, -4.15, 34.76], [-5.47, -6.68, 33.61], [-7.46, -5.41, 33.61], [-3.29, -5.41, 33.6], [-5.25, -4.15, 32.53], [-3.9, -6.37, 31.41], [-4.18, 1.84, 31.41], [-6.47, -6.05, 31.41], [-5.26, -4.16, 30.33], [-5.47, -6.69, 29.21], [-7.47, -5.41, 29.22], [-3.29, -5.43, 29.16], [-5.25, -4.14, 28.05], [-3.91, -6.32, 26.87], [-4.21, 1.72, 26.94], [-6.47, -6.12, 27.08], [-5.28, -4.29, 25.99]], "largest_force_eV_per_A": 0.038}, "run_times": ["structure search with the learned potential PET-MAD and D3 (240 atoms): 484 s on 16 vCPUs (Intel Xeon).", "r²SCAN+rVV10 potentials and edges of a bulk crystal in our DFT code (12 atoms): 5 s on 16 vCPUs (AMD EPYC).", "HSE06 band edges of a bulk crystal in our DFT code (12 atoms): 9 s on 16 vCPUs (AMD EPYC).", "r²SCAN+rVV10 relaxation of a slab in our DFT code, 5 runs (96 to 240 atoms): 137 to 891 s each on 16 vCPUs (AMD EPYC).", "r²SCAN+rVV10 single point of a slab in our DFT code, 2 runs (240 atoms): 257 to 285 s each on 60 vCPUs (AMD EPYC, Intel Xeon).", "r²SCAN+rVV10 single point of a slab in our DFT code, 3 runs (96 to 144 atoms): 143 to 185 s each on 16 vCPUs (AMD EPYC)."]}